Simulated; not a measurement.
{"subject": "Diffusion of Au along the Σ5 (210)[001] symmetric tilt boundary of Rh (fcc)", "series": ["Solutes and the host's own atoms diffusing along the Σ5 (210)[001] symmetric tilt boundary of Rh (fcc), in which the moving element changes", "Diffusion of Au along grain boundaries of Rh (fcc), in which the boundary changes", "Diffusion of Au along the Σ5 (210)[001] symmetric tilt boundary of metals, in which the host changes"], "method": "Plane-wave PAW r²SCAN, at a cutoff of 450 eV, with no spin–orbit coupling, zero-point energy, tunnelling or entropy. The periodic cell has 150 sites and one defect, 8.5 Å from its images. Its size is fixed, as are the atoms at its second boundary, 13.1 Å away. The perfect crystal's cell has 108 sites, and meshes that are about as dense. A learned potential proposed the defect's forms and the hops between them, some of several atoms at once, within about 4.5 Å of the boundary. An optimiser of ours then relaxed on r²SCAN's forces the forms that might be lowest, and the forms and saddles of the lowest routes, aiming at 0.03 eV/Å, on 5 k-points and with a Gaussian smearing of 0.25 eV. Those runs had no spin. It passed by those of the host's hops that the potential, corrected by the case's DFT results, put about 0.3 eV or more under their route's top. Hops in which atoms pass from site to site in a ring round the cell were left out. Each relaxed hop was traced from end to end, in steps that move no atom by more than about 1 Å, so a short one may have no points but its ends and its top. No frequencies were calculated. Each energy is a single point on 25 k-points, with a search for lower electronic states, extrapolated from a smearing of 0.15 eV. There the program solves a few k-points and interpolates to the rest, and the search's trials take a coarser mesh. The other methods are such single points on r²SCAN's deciding structures, on 25 k-points, scaled to their own volume of Rh: PBEsol (360 eV, lengths × 0.9943) and RPBE (360 eV, lengths × 1.0142). Lengths, charges and moments are r²SCAN's. A route is a chain of hops that carries Au on without end, at least partly along the named direction, and its migration barrier is its highest point over that defect's lowest form. A guest and its vacancy or extra atom travel together, within about half the cell's width, so routes on which they part are left out. Each activation energy counts from the lowest state in its own cell, so where the boundary binds the mover it can have a higher one than the crystal and still carry more. An activation energy adds the cost of forming that defect from the lowest state of Au in the same cell, with the host's atoms taken from or given to the perfect crystal.", "known_errors": "In random cases without a gap, a second search, twice as hard and on another potential, changed the easiest direction's value by 0.03 eV on average (2% of the mean value), and by over 0.1 eV in 4 of 32, and the other direction's by 0.02 eV on average (1% of the mean value), and by over 0.1 eV in 3 of 32. In tests, mostly of metals' grain boundaries, a new search in a cell of about twice the area changed the easiest direction's value by 0.15 eV on average (8% of the mean value), and by over 0.1 eV in 7 of 12, and the other direction's by 0.13 eV on average (6% of the mean value), and by over 0.1 eV in 3 of 11. One ordered boundary or interface at 0 K isn't a real one, which is more disordered and has many routes.", "lab_check": "This sort missed its lab check, of activation energies in metals. Differences between guests in one metal were off by 0.41 eV, or 148% of their measured size. Differences between metals' self-diffusion were off by 0.50 eV, or 54% of their measured size. Most guests' measurements are of the triple product, which includes segregation, and were compared with the route's top over the guest in the perfect crystal. The median of three of our higher-energy boundaries stood for a polycrystal. Each was taken in its easiest direction, though a real polycrystal needs the harder ones too.", "clean_boundary": {"method": "r²SCAN", "crystal": "fcc", "sigma": 5, "disorientation_deg": 36.87, "energy_J_m2": 1.457, "excess_volume_A": 0.38, "work_of_separation_J_m2": 4.15, "roomiest_hole_radius_A": 2.2, "roomiest_hole_radius_in_the_bulk_A": 1.9, "repeat_in_coincidence_cells": 1, "found_by": "A search of 1,798 trials on interatomic potentials, ranked by the learned PET-MAD, varied the grains' slide, the boundary's number of atoms and its repeat, at the crystal's composition. r²SCAN relaxed the lowest candidates, and this is the lowest of those that ended soundly, or the simplest that ties with it."}, "in_the_perfect_crystal": [{"defect": "Au on a site", "searched": {"PET-MAD": {"starts": 5, "forms": 1}, "r²SCAN": {"forms": 1}}, "forms": [{"form": "A", "Au": {"neighbours_A": {"Rh": [2.73, 2.73, 2.73, 2.73, 2.73, 2.73, 2.73, 2.73, 2.73, 2.73, 2.73, 2.73]}, "next_atom_beyond_those_A": 3.8, "Voronoi_volume_A3": 14.4, "from_the_nearest_Rh_site_A": 0.0, "Bader_charge_e": -0.27}, "over_the_lowest_form_eV": {"r²SCAN": 0.0}}], "lowest_form_over_the_lowest_state_of_Au_here_eV": {"r²SCAN": 0.0, "PBEsol": 0.0, "RPBE": 0.0}}, {"defect": "Au in place of Rh, with one Rh vacancy", "searched": {"PET-MAD": {"starts": 20, "forms": 5, "paths": 8}, "r²SCAN": {"forms": 2, "paths": 2, "further_tops_looked_at": 1}}, "forms": [{"form": "A", "Au": {"neighbours_A": {"Rh": [2.68, 2.68, 2.68, 2.68, 2.72, 2.72, 2.76, 2.76, 2.77, 2.77, 2.83]}, "next_atom_beyond_those_A": 3.69, "Voronoi_volume_A3": 15.6, "from_the_nearest_Rh_site_A": 0.11, "Bader_charge_e": -0.26}, "emptiest_Rh_site_before_it_was_emptied": {"neighbours_A": {"Rh": [2.69, 2.69, 2.69, 2.69, 2.69, 2.69, 2.69, 2.69, 2.69, 2.69, 2.69, 2.69]}, "next_atom_beyond_those_A": 3.8, "Voronoi_volume_A3": 13.7}, "nearest_atom_to_that_site_now_A": 2.58, "Au_to_that_A": 2.58, "over_the_lowest_form_eV": {"r²SCAN": 0.0}}, {"form": "B", "Au": {"neighbours_A": {"Rh": [2.73, 2.73, 2.73, 2.73, 2.73, 2.73, 2.73, 2.73, 2.74, 2.74, 2.75, 2.75]}, "next_atom_beyond_those_A": 3.79, "Voronoi_volume_A3": 14.4, "from_the_nearest_Rh_site_A": 0.01, "Bader_charge_e": -0.27}, "emptiest_Rh_site_before_it_was_emptied": {"neighbours_A": {"Rh": [2.69, 2.69, 2.69, 2.69, 2.69, 2.69, 2.69, 2.69, 2.69, 2.69, 2.69, 2.69]}, "next_atom_beyond_those_A": 3.8, "Voronoi_volume_A3": 13.7}, "nearest_atom_to_that_site_now_A": 2.61, "Au_to_that_A": 4.64, "over_the_lowest_form_eV": {"r²SCAN": 0.19}}], "lowest_form_over_the_lowest_state_of_Au_here_eV": {"r²SCAN": 1.56, "PBEsol": 1.79, "RPBE": 1.46}, "main_hops": [{"hop": 1, "between_forms": ["A", "A"], "atoms_that_move_A": [["Au", 2.48]], "Au_at_the_top": {"neighbours_A": {"Rh": [2.52, 2.52, 2.52, 2.52, 2.95, 2.95, 2.95, 2.95]}, "next_atom_beyond_those_A": 3.53, "Voronoi_volume_A3": 17.9, "Bader_charge_e": -0.18}, "top_over_its_two_ends_eV": {"r²SCAN": [1.28, 1.28]}, "top_over_the_lowest_form_eV": {"r²SCAN": 1.28}}, {"hop": 2, "between_forms": ["A", "B"], "atoms_that_move_A": [["Rh", 2.57]], "Rh_at_the_top": {"neighbours_A": {"Rh": [2.46, 2.46, 2.46, 2.47, 2.89, 2.9, 2.91, 2.93]}, "next_atom_beyond_those_A": 3.46, "Voronoi_volume_A3": 17.2, "Bader_charge_e": 0.08}, "top_over_its_two_ends_eV": {"r²SCAN": [1.88, 1.69]}, "top_over_the_lowest_form_eV": {"r²SCAN": 1.88}}], "lowest_route_in_any_direction": {"hops_in_a_repeat": 7, "repeat_A": 2.69, "highest_hop": 2, "migration_barrier_eV": {"r²SCAN": 1.88, "PBEsol": 2.02, "RPBE": 1.74}}}, {"defect": "Au as an interstitial, or on a site beside an interstitial Rh atom", "not_calculated": "The learned potential put this defect's forms, and any routes that it found, over 1 eV above another's."}], "at_the_boundary": [{"defect": "Au on a site", "searched": {"PET-MAD": {"starts": 27, "forms": 11}, "r²SCAN": {"forms": 1}}, "forms": [{"form": "A", "Au": {"height_A": 0.04, "neighbours_A": {"Rh": [2.81, 2.82, 2.82, 2.82, 2.83, 2.83, 2.83, 2.85, 2.85, 2.86, 2.89, 2.9]}, "next_atom_beyond_those_A": 3.81, "Voronoi_volume_A3": 16.9, "from_the_nearest_Rh_site_A": 0.01, "Bader_charge_e": -0.27}, "over_the_lowest_form_eV": {"r²SCAN": 0.0}}], "lowest_form_over_the_lowest_state_of_Au_here_eV": {"r²SCAN": 0.0, "PBEsol": 0.0, "RPBE": 0.0}}, {"defect": "Au in place of Rh, with one Rh vacancy", "searched": {"PET-MAD": {"starts": 252, "forms": 227, "paths": 573}, "r²SCAN": {"forms": 18, "paths": 9, "further_tops_looked_at": 9}}, "forms": [{"form": "A", "Au": {"height_A": 0.6, "neighbours_A": {"Rh": [2.74, 2.75, 2.75, 2.82, 2.82, 2.85, 2.95, 2.95, 3.1, 3.39, 3.39]}, "next_atom_beyond_those_A": 3.52, "Voronoi_volume_A3": 19.2, "from_the_nearest_Rh_site_A": 0.63, "Bader_charge_e": -0.21}, "emptiest_Rh_site_before_it_was_emptied": {"height_A": 1.15, "neighbours_A": {"Rh": [2.37, 2.58, 2.58, 2.6, 2.6, 2.65, 2.65, 2.78, 2.78, 2.85]}, "next_atom_beyond_those_A": 3.63, "Voronoi_volume_A3": 14.3}, "nearest_atom_to_that_site_now_A": 1.75, "Au_to_that_A": 1.75, "over_the_lowest_form_eV": {"r²SCAN": 0.0}}, {"form": "B", "Au": {"height_A": 0.51, "neighbours_A": {"Rh": [2.74, 2.74, 2.75, 2.81, 2.81, 2.86, 2.96, 2.96, 3.1]}, "next_atom_beyond_those_A": 3.42, "Voronoi_volume_A3": 19.2, "from_the_nearest_Rh_site_A": 0.65, "Bader_charge_e": -0.21}, "emptiest_Rh_site_before_it_was_emptied": {"height_A": 1.22, "neighbours_A": {"Rh": [2.37, 2.59, 2.59, 2.6, 2.61, 2.64, 2.64, 2.79, 2.83, 2.83]}, "next_atom_beyond_those_A": 3.64, "Voronoi_volume_A3": 14.4}, "nearest_atom_to_that_site_now_A": 1.73, "Au_to_that_A": 1.73, "over_the_lowest_form_eV": {"r²SCAN": 0.02}}, {"form": "C", "Au": {"height_A": 1.67, "neighbours_A": {"Rh": [2.72, 2.72, 2.73, 2.73, 2.74, 2.74, 2.88, 2.89, 2.89, 2.91]}, "next_atom_beyond_those_A": 3.4, "Voronoi_volume_A3": 17.3, "from_the_nearest_Rh_site_A": 0.22, "Bader_charge_e": -0.25}, "emptiest_Rh_site_before_it_was_emptied": {"height_A": 1.22, "neighbours_A": {"Rh": [2.37, 2.59, 2.59, 2.6, 2.61, 2.64, 2.64, 2.79, 2.83, 2.83]}, "next_atom_beyond_those_A": 3.64, "Voronoi_volume_A3": 14.4}, "nearest_atom_to_that_site_now_A": 2.1, "Au_to_that_A": 2.48, "over_the_lowest_form_eV": {"r²SCAN": 0.23}}, {"form": "D", "Au": {"height_A": 1.48, "neighbours_A": {"Rh": [2.69, 2.71, 2.72, 2.74, 2.76, 2.81, 2.83, 3.0, 3.01, 3.04, 3.31, 3.34]}, "next_atom_beyond_those_A": 3.57, "Voronoi_volume_A3": 17.6, "from_the_nearest_Rh_site_A": 0.37, "Bader_charge_e": -0.23}, "emptiest_Rh_site_before_it_was_emptied": {"height_A": 1.15, "neighbours_A": {"Rh": [2.37, 2.58, 2.58, 2.6, 2.6, 2.65, 2.65, 2.78, 2.78, 2.85]}, "next_atom_beyond_those_A": 3.63, "Voronoi_volume_A3": 14.3}, "nearest_atom_to_that_site_now_A": 2.09, "Au_to_that_A": 2.38, "over_the_lowest_form_eV": {"r²SCAN": 0.23}}, {"form": "E", "Au": {"height_A": 1.14, "neighbours_A": {"Rh": [2.45, 2.62, 2.65, 2.66, 2.68, 2.71, 2.72, 2.82, 2.84, 2.88]}, "next_atom_beyond_those_A": 3.64, "Voronoi_volume_A3": 15.3, "from_the_nearest_Rh_site_A": 0.08, "Bader_charge_e": -0.29}, "emptiest_Rh_site_before_it_was_emptied": {"height_A": 1.15, "neighbours_A": {"Rh": [2.37, 2.58, 2.58, 2.6, 2.6, 2.65, 2.65, 2.78, 2.78, 2.85]}, "next_atom_beyond_those_A": 3.63, "Voronoi_volume_A3": 14.3}, "nearest_atom_to_that_site_now_A": 2.11, "Au_to_that_A": 4.58, "over_the_lowest_form_eV": {"r²SCAN": 0.78}}, {"form": "F", "Au": {"height_A": 1.2, "neighbours_A": {"Rh": [2.45, 2.63, 2.66, 2.66, 2.68, 2.69, 2.71, 2.78, 2.89, 2.92]}, "next_atom_beyond_those_A": 3.66, "Voronoi_volume_A3": 15.4, "from_the_nearest_Rh_site_A": 0.09, "Bader_charge_e": -0.29}, "emptiest_Rh_site_before_it_was_emptied": {"height_A": 1.15, "neighbours_A": {"Rh": [2.37, 2.58, 2.58, 2.6, 2.6, 2.65, 2.65, 2.78, 2.78, 2.85]}, "next_atom_beyond_those_A": 3.63, "Voronoi_volume_A3": 14.3}, "nearest_atom_to_that_site_now_A": 2.1, "Au_to_that_A": 4.48, "over_the_lowest_form_eV": {"r²SCAN": 0.81}}, {"form": "G", "Au": {"height_A": 1.28, "neighbours_A": {"Rh": [2.47, 2.58, 2.58, 2.66, 2.73, 2.81, 2.81, 2.85, 2.94]}, "next_atom_beyond_those_A": 3.17, "Voronoi_volume_A3": 15.9, "from_the_nearest_Rh_site_A": 0.33, "Bader_charge_e": -0.3}, "emptiest_Rh_site_before_it_was_emptied": {"height_A": 1.22, "neighbours_A": {"Rh": [2.37, 2.59, 2.59, 2.6, 2.61, 2.64, 2.64, 2.79, 2.83, 2.83]}, "next_atom_beyond_those_A": 3.64, "Voronoi_volume_A3": 14.4}, "nearest_atom_to_that_site_now_A": 1.83, "Au_to_that_A": 4.38, "host_atoms_well_off_their_sites": 1, "over_the_lowest_form_eV": {"r²SCAN": 0.98}}, {"form": "H", "Au": {"height_A": 1.18, "neighbours_A": {"Rh": [2.46, 2.65, 2.68, 2.68, 2.69, 2.69, 2.72, 2.79, 2.91, 2.91]}, "next_atom_beyond_those_A": 3.7, "Voronoi_volume_A3": 15.6, "from_the_nearest_Rh_site_A": 0.1, "Bader_charge_e": -0.3}, "emptiest_Rh_site_before_it_was_emptied": {"height_A": 1.79, "neighbours_A": {"Rh": [2.6, 2.65, 2.65, 2.71, 2.71, 2.71, 2.73, 2.74, 2.74, 2.77, 2.77]}, "next_atom_beyond_those_A": 3.66, "Voronoi_volume_A3": 15.0}, "nearest_atom_to_that_site_now_A": 2.45, "Au_to_that_A": 3.86, "over_the_lowest_form_eV": {"r²SCAN": 1.29}}], "lowest_form_over_the_lowest_state_of_Au_here_eV": {"r²SCAN": 1.04, "PBEsol": 1.1, "RPBE": 0.91}, "main_hops": [{"hop": 1, "between_forms": ["G", "C"], "atoms_that_move_A": [["Au", 2.16], ["Rh", 1.91]], "Au_at_the_top": {"height_A": 1.38, "neighbours_A": {"Rh": [2.54, 2.54, 2.6, 2.65, 2.66, 2.7]}, "next_atom_beyond_those_A": 3.03, "Voronoi_volume_A3": 17.2, "Bader_charge_e": -0.25}, "top_over_its_two_ends_eV": {"r²SCAN": [0.39, 1.13]}, "top_over_the_lowest_form_eV": {"r²SCAN": 1.37}}, {"hop": 2, "between_forms": ["E", "D"], "atoms_that_move_A": [["Rh", 2.51], ["Au", 2.32]], "Au_at_the_top": {"height_A": 1.15, "neighbours_A": {"Rh": [2.51, 2.57, 2.59, 2.69, 2.7, 2.82, 2.85, 3.12, 3.13]}, "next_atom_beyond_those_A": 3.19, "Voronoi_volume_A3": 16.8, "Bader_charge_e": -0.25}, "top_over_its_two_ends_eV": {"r²SCAN": [0.76, 1.3]}, "top_over_the_lowest_form_eV": {"r²SCAN": 1.54}}, {"hop": 3, "between_forms": ["one that isn't listed", "one that isn't listed"], "atoms_that_move_A": [["Rh", 2.29]], "Rh_at_the_top": {"height_A": 1.14, "neighbours_A": {"Rh": [2.49, 2.51, 2.51, 2.53, 2.54]}, "next_atom_beyond_those_A": 3.02, "Voronoi_volume_A3": 17.7, "Bader_charge_e": 0.05, "moment_muB": 0.51}, "top_over_the_lowest_form_eV": {"r²SCAN": 1.65}}, {"hop": 4, "between_forms": ["H", "F"], "atoms_that_move_A": [["Rh", 2.61]], "Rh_at_the_top": {"height_A": 1.14, "neighbours_A": {"Rh": [2.42, 2.51, 2.54, 2.6, 2.77, 2.77]}, "next_atom_beyond_those_A": 3.14, "Voronoi_volume_A3": 17.8, "Bader_charge_e": 0.04}, "top_over_its_two_ends_eV": {"r²SCAN": [0.41, 0.89]}, "top_over_the_lowest_form_eV": {"r²SCAN": 1.71}}], "lowest_route_along_[001]": {"hops_in_a_repeat": 8, "repeat_A": {"[001]": 3.8, "[1-20]": 0.0}, "highest_hop": 2, "migration_barrier_eV": {"r²SCAN": 1.54, "PBEsol": 1.64, "RPBE": 1.43}}, "lowest_route_along_[1-20]": {"hops_in_a_repeat": 12, "repeat_A": {"[001]": 1.9, "[1-20]": 4.25}, "highest_hop": 4, "migration_barrier_eV": {"r²SCAN": 1.71, "PBEsol": 1.82, "RPBE": 1.58}}}, {"defect": "Au as an interstitial, or on a site beside an interstitial Rh atom", "searched": {"PET-MAD": {"starts": 160, "forms": 61, "paths": 975}, "r²SCAN": {"forms": 11, "paths": 11, "further_tops_looked_at": 3}}, "forms": [{"form": "A", "Au": {"height_A": 0.05, "neighbours_A": {"Rh": [2.74, 2.76, 2.79, 2.82, 2.84, 2.84, 2.88, 2.91, 2.92, 2.92, 3.0, 3.0, 3.04]}, "next_atom_beyond_those_A": 3.72, "Voronoi_volume_A3": 16.9, "from_the_nearest_Rh_site_A": 0.09, "Bader_charge_e": -0.24}, "Rh_atom_farthest_off_a_site": {"height_A": 0.07, "neighbours_A": {"Rh": [2.37, 2.38, 2.49, 2.5, 2.51, 2.52, 2.57, 2.71], "Au": [2.74]}, "next_atom_beyond_those_A": 3.1, "Voronoi_volume_A3": 12.6, "from_the_nearest_Rh_site_A": 2.08}, "Au_to_that_A": 2.74, "host_atoms_well_off_their_sites": 1, "over_the_lowest_form_eV": {"r²SCAN": 0.0}}, {"form": "B", "Au": {"height_A": 0.04, "neighbours_A": {"Rh": [2.79, 2.81, 2.81, 2.81, 2.81, 2.83, 2.83, 2.85, 2.86, 2.86, 2.94, 2.97]}, "next_atom_beyond_those_A": 3.72, "Voronoi_volume_A3": 16.9, "from_the_nearest_Rh_site_A": 0.04, "Bader_charge_e": -0.26}, "Rh_atom_farthest_off_a_site": {"height_A": 0.07, "neighbours_A": {"Rh": [2.37, 2.37, 2.48, 2.49, 2.49, 2.51, 2.58, 2.67, 2.69]}, "next_atom_beyond_those_A": 3.12, "Voronoi_volume_A3": 12.5, "from_the_nearest_Rh_site_A": 2.07}, "Au_to_that_A": 4.58, "host_atoms_well_off_their_sites": 1, "over_the_lowest_form_eV": {"r²SCAN": 0.04}}, {"form": "C", "Au": {"height_A": 0.03, "neighbours_A": {"Rh": [2.65, 2.7, 2.73, 2.8, 2.8, 2.8, 2.8, 2.95, 2.98, 3.0, 3.0, 3.06, 3.06]}, "next_atom_beyond_those_A": 3.82, "Voronoi_volume_A3": 16.5, "from_the_nearest_Rh_site_A": 0.21, "Bader_charge_e": -0.26}, "Rh_atom_farthest_off_a_site": {"height_A": 0.06, "neighbours_A": {"Rh": [2.37, 2.38, 2.5, 2.5, 2.51, 2.51, 2.69, 2.69], "Au": [2.65]}, "next_atom_beyond_those_A": 3.16, "Voronoi_volume_A3": 12.7, "from_the_nearest_Rh_site_A": 2.07}, "Au_to_that_A": 2.65, "host_atoms_well_off_their_sites": 1, "over_the_lowest_form_eV": {"r²SCAN": 0.09}}, {"form": "D", "Au": {"height_A": 1.25, "neighbours_A": {"Rh": [2.53, 2.55, 2.55, 2.62, 2.67, 2.68, 2.79, 2.81, 2.89, 2.99, 3.14]}, "next_atom_beyond_those_A": 3.55, "Voronoi_volume_A3": 15.1, "from_the_nearest_Rh_site_A": 0.25, "Bader_charge_e": -0.28}, "Rh_atom_farthest_off_a_site": {"height_A": 0.09, "neighbours_A": {"Rh": [2.36, 2.38, 2.49, 2.51, 2.52, 2.59, 2.69, 2.73], "Au": [2.55]}, "next_atom_beyond_those_A": 3.09, "Voronoi_volume_A3": 12.7, "from_the_nearest_Rh_site_A": 2.05}, "Au_to_that_A": 2.55, "host_atoms_well_off_their_sites": 1, "over_the_lowest_form_eV": {"r²SCAN": 0.63}}, {"form": "E", "Au": {"height_A": 1.18, "neighbours_A": {"Rh": [2.53, 2.56, 2.56, 2.63, 2.67, 2.67, 2.75, 2.79, 2.93, 2.98, 3.04]}, "next_atom_beyond_those_A": 3.61, "Voronoi_volume_A3": 15.0, "from_the_nearest_Rh_site_A": 0.19, "Bader_charge_e": -0.28}, "Rh_atom_farthest_off_a_site": {"height_A": 0.04, "neighbours_A": {"Rh": [2.36, 2.38, 2.49, 2.5, 2.5, 2.59, 2.69, 2.73], "Au": [2.56]}, "next_atom_beyond_those_A": 3.17, "Voronoi_volume_A3": 12.7, "from_the_nearest_Rh_site_A": 2.06}, "Au_to_that_A": 2.56, "host_atoms_well_off_their_sites": 1, "over_the_lowest_form_eV": {"r²SCAN": 0.65}}, {"form": "F", "Au": {"height_A": 0.07, "neighbours_A": {"Rh": [2.44, 2.44, 2.55, 2.55, 2.56, 2.56, 2.68, 2.76, 2.76]}, "next_atom_beyond_those_A": 3.09, "Voronoi_volume_A3": 13.5, "from_the_nearest_Rh_site_A": 2.05, "Bader_charge_e": -0.34}, "over_the_lowest_form_eV": {"r²SCAN": 1.02}}, {"form": "G", "Au": {"height_A": 0.23, "neighbours_A": {"Rh": [2.55, 2.58, 2.59, 2.65, 2.68, 2.69, 2.87, 2.87, 3.04]}, "next_atom_beyond_those_A": 3.35, "Voronoi_volume_A3": 16.4, "from_the_nearest_Rh_site_A": 1.54, "Bader_charge_e": -0.25}, "Rh_atom_farthest_off_a_site": {"height_A": 0.07, "neighbours_A": {"Rh": [2.48, 2.48, 2.49, 2.66, 2.68, 2.72, 2.75, 2.93], "Au": [2.59]}, "next_atom_beyond_those_A": 3.2, "Voronoi_volume_A3": 14.9, "from_the_nearest_Rh_site_A": 1.85}, "Au_to_that_A": 2.59, "host_atoms_well_off_their_sites": 3, "over_the_lowest_form_eV": {"r²SCAN": 1.18}}, {"form": "H", "Au": {"height_A": 1.04, "neighbours_A": {"Rh": [2.52, 2.58, 2.59, 2.6, 2.72, 2.75, 2.79, 2.85, 2.9, 2.99]}, "next_atom_beyond_those_A": 3.38, "Voronoi_volume_A3": 15.7, "from_the_nearest_Rh_site_A": 0.38, "Bader_charge_e": -0.26}, "Rh_atom_farthest_off_a_site": {"height_A": 0.2, "neighbours_A": {"Rh": [2.32, 2.45, 2.56, 2.57, 2.58, 2.59, 2.72, 2.83], "Au": [2.52]}, "next_atom_beyond_those_A": 3.07, "Voronoi_volume_A3": 13.3, "from_the_nearest_Rh_site_A": 2.0}, "Au_to_that_A": 2.52, "host_atoms_well_off_their_sites": 3, "over_the_lowest_form_eV": {"r²SCAN": 1.34}}], "lowest_form_over_the_lowest_state_of_Au_here_eV": {"r²SCAN": 1.21, "PBEsol": 1.27, "RPBE": 1.09}, "main_hops": [{"hop": 1, "between_forms": ["one that isn't listed", "one that isn't listed"], "atoms_that_move_A": [["Rh", 2.14], ["Rh", 2.14]], "Rh_at_the_top": {"height_A": 0.73, "neighbours_A": {"Rh": [2.44, 2.46, 2.54, 2.56, 2.67, 2.89, 2.99, 3.01, 3.12], "Au": [2.61]}, "next_atom_beyond_those_A": 3.51, "Voronoi_volume_A3": 15.2, "Bader_charge_e": 0.03}, "top_over_the_lowest_form_eV": {"r²SCAN": 1.44}}, {"hop": 2, "between_forms": ["G", "D"], "atoms_that_move_A": [["Rh", 1.68], ["Au", 1.39], ["Rh", 1.21]], "Au_at_the_top": {"height_A": 1.18, "neighbours_A": {"Rh": [2.53, 2.55, 2.57, 2.59, 2.7, 2.7, 2.83, 2.85, 2.92, 2.97]}, "next_atom_beyond_those_A": 3.28, "Voronoi_volume_A3": 15.4, "Bader_charge_e": -0.26}, "top_over_its_two_ends_eV": {"r²SCAN": [0.25, 0.8]}, "top_over_the_lowest_form_eV": {"r²SCAN": 1.44}}, {"hop": 3, "between_forms": ["one that isn't listed", "H"], "atoms_that_move_A": [["Au", 1.25]], "Au_at_the_top": {"height_A": 0.65, "neighbours_A": {"Rh": [2.54, 2.55, 2.59, 2.64, 2.64, 2.77, 2.91, 3.12, 3.13, 3.17]}, "next_atom_beyond_those_A": 3.4, "Voronoi_volume_A3": 16.4, "Bader_charge_e": -0.25}, "top_over_the_lowest_form_eV": {"r²SCAN": 1.44}}, {"hop": 4, "between_forms": ["H", "E"], "atoms_that_move_A": [["Rh", 1.53], ["Rh", 0.83]], "Rh_at_the_top": {"height_A": 1.04, "neighbours_A": {"Rh": [2.5, 2.51, 2.52, 2.62, 2.65, 2.72, 2.85, 2.92]}, "next_atom_beyond_those_A": 3.18, "Voronoi_volume_A3": 15.6, "Bader_charge_e": 0.05}, "top_over_its_two_ends_eV": {"r²SCAN": [0.16, 0.84]}, "top_over_the_lowest_form_eV": {"r²SCAN": 1.49}}, {"hop": 5, "between_forms": ["A", "F"], "atoms_that_move_A": [["Rh", 2.64], ["Au", 2.6]], "Au_at_the_top": {"height_A": 0.04, "neighbours_A": {"Rh": [2.41, 2.41, 2.46, 2.65, 2.66, 2.66, 2.78, 2.79]}, "next_atom_beyond_those_A": 3.33, "Voronoi_volume_A3": 15.0, "Bader_charge_e": -0.27}, "top_over_its_two_ends_eV": {"r²SCAN": [2.01, 0.99]}, "top_over_the_lowest_form_eV": {"r²SCAN": 2.01}}, {"hop": 6, "between_forms": ["A", "F"], "atoms_that_move_A": [["Rh", 2.5], ["Au", 2.4]], "Au_at_the_top": {"height_A": 0.06, "neighbours_A": {"Rh": [2.48, 2.48, 2.48, 2.55, 2.56, 2.75, 2.76, 2.8, 2.84]}, "next_atom_beyond_those_A": 3.44, "Voronoi_volume_A3": 14.9, "Bader_charge_e": -0.27}, "top_over_its_two_ends_eV": {"r²SCAN": [2.06, 1.04]}, "top_over_the_lowest_form_eV": {"r²SCAN": 2.06}}], "lowest_route_along_[001]": {"hops_in_a_repeat": 13, "repeat_A": {"[001]": 3.8, "[1-20]": 0.0}, "highest_hop": 4, "migration_barrier_eV": {"r²SCAN": 1.49, "PBEsol": 1.57, "RPBE": 1.36}}, "lowest_route_along_[1-20]": {"hops_in_a_repeat": 2, "repeat_A": {"[001]": 1.9, "[1-20]": 4.25}, "highest_hop": 6, "migration_barrier_eV": {"r²SCAN": 2.06, "PBEsol": 2.17, "RPBE": 1.88}}}], "result": {"in the perfect crystal": {"carried_in_r²SCAN_by": "Au in place of Rh, with one Rh vacancy", "activation_energy_eV": {"r²SCAN": 3.44, "PBEsol": 3.81, "RPBE": 3.19}}, "along [001]": {"carried_in_r²SCAN_by": "Au in place of Rh, with one Rh vacancy", "activation_energy_eV": {"r²SCAN": 2.58, "PBEsol": 2.73, "RPBE": 2.34}}, "along [1-20]": {"carried_in_r²SCAN_by": "Au in place of Rh, with one Rh vacancy", "activation_energy_eV": {"r²SCAN": 2.75, "PBEsol": 2.92, "RPBE": 2.49}}, "segregation_energy_eV_negative_if_bound": {"r²SCAN": -0.78, "PBEsol": -0.76, "RPBE": -0.72}, "easiest_top_over_the_lowest_state_in_the_perfect_crystal_eV": {"r²SCAN": 1.8, "PBEsol": 1.97, "RPBE": 1.62}, "easiest_direction_less_the_perfect_crystal_eV": {"r²SCAN": -0.86, "PBEsol": -1.07, "RPBE": -0.85}, "agreement": "The methods agree on the sign. In r²SCAN, PBEsol and RPBE the activation energy is lower along the boundary. They span 0.22 eV, or 21% of the largest.", "with_the_segregation_energy_counted": {"about": "That difference plus the segregation energy is the change in the activation energy of the flux of Au, while it's dilute and in equilibrium with the perfect crystal. A strongly bound one soon fills its sites, and then gains less.", "easiest_direction_less_the_perfect_crystal_eV": {"r²SCAN": -1.64, "PBEsol": -1.83, "RPBE": -1.57}, "agreement": "The methods agree on the sign. In r²SCAN, PBEsol and RPBE that flux has a lower activation energy along the boundary. They span 0.26 eV, or 14% of the largest."}, "log10_rates": {"about": "The common logarithm of (kT/h) exp(−E/kT), per second, with that activation energy as E. The prefactor is assumed, and entropies and correlation are left out, so it may be off by a few powers of ten.", "at_100_C": {"easiest direction": {"r²SCAN": -22.0, "PBEsol": -24.0, "RPBE": -18.7, "spread": 5.3}, "perfect crystal": {"r²SCAN": -33.6, "PBEsol": -38.6, "RPBE": -30.2, "spread": 8.4}}, "at_400_C": {"easiest direction": {"r²SCAN": -6.2, "PBEsol": -7.3, "RPBE": -4.4, "spread": 2.9}, "perfect crystal": {"r²SCAN": -12.6, "PBEsol": -15.4, "RPBE": -10.7, "spread": 4.7}}}}, "structures": {"of": "Au in place of Rh, with one Rh vacancy, at the boundary, relaxed in r²SCAN", "cell_A": [[9.5016, -4.2492, 0.0], [0.0, 8.4984, 0.0], [0.0, 0.0, 26.248]], "boundary_at_z_A": 13.12, "symbols": "Rh Rh Rh Rh Rh Rh Rh Rh Rh Rh Rh Rh Rh Rh Rh Rh Rh Rh Rh Rh Rh Rh Rh Rh Rh Rh Rh Rh Rh Rh Rh Rh Rh Rh Rh Rh Rh Rh Rh Rh Rh Rh Rh Rh Rh Rh Rh Rh Rh Rh Rh Rh Rh Rh Rh Rh Rh Rh Rh Rh Rh Rh Rh Rh Rh Rh Rh Rh Rh Rh Rh Rh Rh Rh Rh Rh Rh Rh Rh Rh Rh Rh Rh Rh Rh Rh Rh Rh Rh Rh Rh Rh Rh Rh Rh Rh Rh Rh Rh Rh Rh Rh Rh Rh Rh Rh Rh Rh Rh Rh Rh Rh Rh Rh Rh Rh Rh Rh Rh Rh Rh Rh Rh Rh Rh Rh Rh Rh Rh Rh Rh Rh Rh Rh Rh Rh Rh Rh Rh Rh Rh Rh Rh Rh Rh Rh Rh Rh Au", "lowest_form_A": [[0.95, 2.61, 1.15], [2.85, 0.88, 1.79], [2.85, 0.83, 24.38], [0.95, 2.54, 25.02], [0.95, 0.02, 26.21], [4.75, 2.61, 1.15], [6.65, 0.88, 1.79], [6.65, 0.83, 24.38], [4.75, 2.54, 25.02], [4.75, 0.02, 26.21], [2.85, 6.86, 1.15], [4.75, 5.13, 1.79], [4.75, 5.08, 24.38], [2.85, 6.79, 25.02], [2.85, 4.27, 26.21], [8.55, 2.61, 1.15], [10.45, 0.88, 1.79], [10.45, 0.83, 24.38], [8.55, 2.54, 25.02], [8.55, 0.02, 26.21], [6.65, 6.86, 1.15], [8.55, 5.13, 1.79], [8.55, 5.08, 24.38], [6.65, 6.79, 25.02], [6.65, 4.27, 26.21], [-0.95, 3.43, 2.7], [0.95, 1.71, 3.59], [2.85, 0.03, 4.39], [-0.95, 2.58, 5.27], [0.95, 0.89, 6.15], [0.95, 3.44, 6.96], [2.85, 1.75, 7.83], [0.95, 0.06, 8.71], [0.95, 2.61, 9.55], [2.82, 0.9, 10.42], [-0.95, 3.44, 11.3], [0.95, 4.44, 13.1], [-0.93, 3.36, 14.86], [2.79, 0.84, 15.74], [0.95, 2.53, 16.6], [-0.94, 4.22, 17.46], [2.84, 1.68, 18.33], [0.95, 3.37, 19.2], [0.95, 0.82, 20.01], [-0.95, 2.51, 20.9], [0.95, 4.21, 21.76], [0.95, 1.65, 22.58], [-0.95, 3.38, 23.46], [2.85, 3.43, 2.7], [4.75, 1.72, 3.59], [6.65, 0.03, 4.39], [2.85, 2.58, 5.27], [4.75, 0.89, 6.14], [4.76, 3.45, 6.94], [6.66, 1.75, 7.81], [4.74, 0.06, 8.69], [4.75, 2.61, 9.48], [6.66, 0.89, 10.36], [2.85, 3.44, 11.3], [4.76, 1.73, 11.91], [4.77, 4.25, 13.09], [4.74, 1.64, 14.27], [2.83, 3.35, 14.86], [6.66, 0.81, 15.81], [4.75, 2.53, 16.68], [2.84, 4.22, 17.46], [6.65, 1.68, 18.36], [4.76, 3.38, 19.22], [4.75, 0.82, 20.02], [2.85, 2.51, 20.9], [4.75, 4.22, 21.78], [4.75, 1.65, 22.58], [2.85, 3.38, 23.46], [0.95, 7.68, 2.7], [2.85, 5.96, 3.59], [4.75, 4.28, 4.39], [0.95, 6.83, 5.26], [2.85, 5.13, 6.15], [2.85, 7.7, 6.93], [4.75, 6.0, 7.81], [2.85, 4.29, 8.7], [2.84, 6.87, 9.48], [4.75, 5.14, 10.36], [0.95, 7.7, 11.29], [2.86, 5.98, 11.9], [2.92, 8.43, 13.12], [2.87, 5.9, 14.28], [0.95, 7.65, 14.89], [4.75, 5.06, 15.81], [2.84, 6.8, 16.69], [0.95, 8.49, 17.45], [4.75, 5.93, 18.36], [2.85, 7.63, 19.24], [2.85, 5.06, 20.01], [0.95, 6.76, 20.91], [2.85, 8.47, 21.78], [2.85, 5.9, 22.57], [0.95, 7.62, 23.47], [6.65, 3.44, 2.7], [8.55, 1.71, 3.59], [10.45, 0.03, 4.41], [6.65, 2.58, 5.26], [8.55, 0.88, 6.15], [8.55, 3.45, 6.93], [10.45, 1.75, 7.81], [8.56, 0.04, 8.7], [8.56, 2.62, 9.48], [10.45, 0.9, 10.37], [6.64, 3.44, 11.26], [8.54, 1.74, 11.9], [8.49, 4.18, 13.12], [8.53, 1.65, 14.28], [6.64, 3.38, 14.91], [10.45, 0.82, 15.79], [8.56, 2.55, 16.69], [6.66, 4.23, 17.49], [10.45, 1.68, 18.36], [8.56, 3.38, 19.24], [8.55, 0.81, 20.01], [6.65, 2.51, 20.91], [8.55, 4.22, 21.78], [8.55, 1.65, 22.57], [6.65, 3.38, 23.47], [4.75, 7.68, 2.7], [6.65, 5.97, 3.59], [8.55, 4.28, 4.39], [4.75, 6.83, 5.26], [6.65, 5.14, 6.14], [6.64, 7.7, 6.94], [8.56, 6.0, 7.83], [6.66, 4.31, 8.69], [6.65, 6.86, 9.48], [8.58, 5.15, 10.42], [4.76, 7.69, 11.27], [6.65, 5.98, 11.91], [6.63, 8.5, 13.09], [6.66, 5.89, 14.27], [4.76, 7.62, 14.91], [8.61, 5.08, 15.74], [6.65, 6.78, 16.68], [4.74, 8.48, 17.49], [8.56, 5.93, 18.33], [6.64, 7.63, 19.22], [6.66, 5.07, 20.02], [4.75, 6.76, 20.91], [6.65, 8.46, 21.78], [6.65, 5.9, 22.58], [4.75, 7.63, 23.47], [0.95, 1.76, 12.53]], "top_of_the_easiest_route_A": [[0.95, 2.61, 1.15], [2.85, 0.88, 1.79], [2.85, 0.83, 24.38], [0.95, 2.54, 25.02], [0.95, 0.02, 26.21], [4.75, 2.61, 1.15], [6.65, 0.88, 1.79], [6.65, 0.83, 24.38], [4.75, 2.54, 25.02], [4.75, 0.02, 26.21], [2.85, 6.86, 1.15], [4.75, 5.13, 1.79], [4.75, 5.08, 24.38], [2.85, 6.79, 25.02], [2.85, 4.27, 26.21], [8.55, 2.61, 1.15], [10.45, 0.88, 1.79], [10.45, 0.83, 24.38], [8.55, 2.54, 25.02], [8.55, 0.02, 26.21], [6.65, 6.86, 1.15], [8.55, 5.13, 1.79], [8.55, 5.08, 24.38], [6.65, 6.79, 25.02], [6.65, 4.27, 26.21], [-0.95, 3.43, 2.7], [0.94, 1.71, 3.59], [2.84, 0.02, 4.4], [-0.96, 2.57, 5.26], [0.94, 0.87, 6.14], [0.94, 3.43, 6.94], [2.83, 1.74, 7.82], [0.94, 0.02, 8.7], [0.94, 2.59, 9.51], [2.82, 0.88, 10.4], [-1.01, 3.42, 11.23], [0.85, 1.67, 11.92], [0.74, 4.38, 12.93], [-0.94, 3.42, 14.9], [2.93, 0.73, 15.88], [0.95, 2.57, 16.76], [-0.94, 4.24, 17.5], [2.88, 1.7, 18.35], [0.98, 3.4, 19.24], [0.97, 0.82, 20.01], [-0.93, 2.52, 20.92], [0.96, 4.22, 21.78], [0.96, 1.65, 22.58], [-0.94, 3.38, 23.47], [2.85, 3.43, 2.7], [4.74, 1.71, 3.59], [6.64, 0.02, 4.39], [2.84, 2.57, 5.26], [4.73, 0.87, 6.14], [4.73, 3.44, 6.92], [6.63, 1.74, 7.8], [4.71, 0.02, 8.7], [4.71, 2.61, 9.48], [6.61, 0.87, 10.33], [2.82, 3.44, 11.34], [4.75, 1.72, 11.92], [4.93, 4.24, 12.99], [4.71, 1.7, 14.3], [2.87, 4.55, 14.43], [6.66, 0.84, 15.79], [4.78, 2.56, 16.7], [2.87, 4.24, 17.42], [6.66, 1.7, 18.37], [4.77, 3.4, 19.23], [4.77, 0.82, 20.02], [2.87, 2.52, 20.9], [4.76, 4.22, 21.78], [4.76, 1.65, 22.58], [2.86, 3.38, 23.47], [0.95, 7.68, 2.7], [2.84, 5.96, 3.59], [4.74, 4.28, 4.38], [0.94, 6.82, 5.25], [2.83, 5.12, 6.14], [2.83, 7.68, 6.94], [4.72, 5.98, 7.81], [2.82, 4.29, 8.7], [2.83, 6.83, 9.54], [4.69, 5.14, 10.4], [0.95, 7.66, 11.34], [2.84, 5.95, 12.22], [2.88, 8.51, 13.08], [0.99, 7.68, 14.83], [4.84, 5.11, 15.84], [2.87, 6.74, 16.6], [0.97, 8.48, 17.45], [4.77, 5.94, 18.35], [2.86, 7.62, 19.21], [2.86, 5.08, 20.02], [0.96, 6.77, 20.9], [2.86, 8.46, 21.76], [2.86, 5.9, 22.57], [0.96, 7.63, 23.47], [6.65, 3.43, 2.7], [8.54, 1.71, 3.58], [10.44, 0.02, 4.39], [6.64, 2.57, 5.25], [8.54, 0.87, 6.14], [8.54, 3.44, 6.92], [10.44, 1.74, 7.81], [8.54, 0.04, 8.67], [8.54, 2.6, 9.45], [10.46, 0.89, 10.38], [6.64, 3.42, 11.19], [8.49, 1.72, 11.86], [8.5, 4.22, 13.03], [8.54, 1.72, 14.26], [6.66, 3.41, 14.9], [10.39, 0.88, 15.83], [8.56, 2.57, 16.69], [6.69, 4.25, 17.5], [10.46, 1.69, 18.35], [8.56, 3.39, 19.24], [8.56, 0.83, 20.03], [6.66, 2.52, 20.92], [8.56, 4.22, 21.78], [8.56, 1.66, 22.58], [6.66, 3.38, 23.47], [4.75, 7.68, 2.7], [6.64, 5.96, 3.58], [8.54, 4.28, 4.38], [4.74, 6.82, 5.26], [6.63, 5.13, 6.13], [6.64, 7.68, 6.93], [8.54, 5.98, 7.8], [6.61, 4.28, 8.66], [6.62, 6.84, 9.46], [8.52, 5.11, 10.34], [4.71, 7.67, 11.32], [6.63, 5.96, 11.89], [6.64, 8.52, 13.06], [6.7, 5.94, 14.27], [4.76, 7.62, 14.86], [8.64, 5.1, 15.73], [6.7, 6.8, 16.69], [4.79, 8.47, 17.49], [8.57, 5.94, 18.36], [6.67, 7.63, 19.24], [6.67, 5.08, 20.03], [4.76, 6.77, 20.91], [6.66, 8.47, 21.78], [6.66, 5.91, 22.58], [4.75, 7.63, 23.47], [1.56, 2.19, 14.27]]}, "run_times": ["search for forms and paths on the learned potential PET-MAD, 22 runs (107 to 151 atoms): 2 to 3,060 s each on 8 vCPUs (AMD EPYC, Intel Xeon).", "search for forms and paths on the learned potential PET-MAD, 2 runs (149 to 151 atoms): 1,991 to 5,198 s each on 16 vCPUs (AMD EPYC).", "force constants on the learned potential PET-MAD, from which DFT's optimiser starts, 18 runs (149 to 151 atoms): 50 to 191 s each on 8 vCPUs (AMD EPYC, Intel Xeon).", "r²SCAN relaxations of forms, paths and saddles in the DFT code, 23 runs (149 to 151 atoms): 12 to 134 s each on one H100.", "r²SCAN single point, with a search for lower electronic states, in the DFT code, 32 runs (107 to 151 atoms): 34 to 91 s each on one H100.", "PBEsol stresses of the perfect crystal, for its lattice, in the DFT code (1 atoms): 6 s on 16 vCPUs (AMD EPYC).", "PBEsol single point, with a search for lower electronic states, in the DFT code, 12 runs (149 to 151 atoms): 26 to 43 s each on one H100.", "RPBE stresses of the perfect crystal, for its lattice, in the DFT code (1 atoms): 5 s on 16 vCPUs (AMD EPYC).", "RPBE single point, with a search for lower electronic states, in the DFT code, 12 runs (149 to 151 atoms): 27 to 36 s each on one H100.", "r²SCAN single point, with a search for lower electronic states, in the DFT code, 2 runs (108 to 150 atoms): 39 to 61 s each on one H200.", "PBEsol single point, with a search for lower electronic states, in the DFT code (150 atoms): 33 s on one H200.", "RPBE single point, with a search for lower electronic states, in the DFT code (150 atoms): 27 s on one H200.", "r²SCAN relaxations of forms, paths and saddles in the DFT code, 5 runs (107 to 108 atoms): 248 to 644 s each on 8 vCPUs (AMD EPYC 9755).", "PBEsol single point, with a search for lower electronic states, in the DFT code, 4 runs (107 to 108 atoms): 139 to 448 s each on 8 vCPUs (AMD EPYC, AMD EPYC 9755).", "RPBE single point, with a search for lower electronic states, in the DFT code, 4 runs (107 to 108 atoms): 259 to 412 s each on 8 vCPUs (AMD EPYC, AMD EPYC 9755)."]}